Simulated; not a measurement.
{"formula": "ZrCu3Zn9", "space_group": "C2/m", "property": "plasma frequency and Fermi velocity", "method": {"name": "r²SCAN", "program": "The DFT code and BoltzTraP2 26.3.1", "known_error": "In our tests on 28 metals, its plasma frequencies missed the measured ones by 13% in the median and were mostly too high, most of all in the magnets Fe and FeSn, at 1.7 and 2.6 times the measured."}, "notes": ["BoltzTraP2 interpolated the bands from 7251 irreducible k-points. The sums over the Fermi surface are at 300 K, without spin–orbit coupling. The plasma frequency is Drude's, unscreened. All electrons are taken to have one mean free path λ, which isn't calculated. Correlations that make electrons heavier are left out."], "structure": {"cell": {"a": 4.887, "b": 12.143, "c": 6.554, "beta": 111.79}, "sites": [["Zr", "2a", 0, 0, 0], ["Cu", "2d", 0, 0.5, 0.5], ["Cu", "4e", 0.25, 0.25, 0], ["Zn", "2c", 0, 0, 0.5], ["Zn", "8j", 0.103, 0.392, 0.2121], ["Zn", "8j", 0.177, 0.1754, 0.3433]], "relaxed_in": "r²SCAN", "starting_structure": "a guess, made by putting other elements into another crystal's structure, and relaxing or resizing it with learned potentials"}, "values": {"plasma_frequency_eV": 4.98, "rms_fermi_velocity_1e5_m_per_s": 6.69, "resistivity_times_mean_free_path_1e-16_ohm_m2": 14.1, "lowest_plasma_frequency_eV": 4.52, "highest_plasma_frequency_eV": 5.67, "resistivity_times_mean_free_path_along_best_axis_1e-16_ohm_m2": 11.8, "resistivity_times_mean_free_path_along_worst_axis_1e-16_ohm_m2": 16.1}, "ground_state": {"method": "r²SCAN", "program": "dft", "energy_above_hull_meV_per_atom": 0, "magnetic_order": "none"}, "notes_on_the_results": {"notes": ["The plasma frequency is 5.67 eV along a, 4.66 along b and 4.52 normal to the ab plane, with a root mean square of 4.98. On their own k-mesh, these sums have 0.29 states per eV and atom at the Fermi level.", "The resistivity times λ is 11.8 × 10⁻¹⁶ Ω m² at 2° from a, 15.2 along b and 16.1 at 2° from the normal to the ab plane, with a harmonic mean of 14.1."]}, "run_times": {"this_property": ["r²SCAN single point with band energies, 15 runs (13 atoms, 288 k-points): from 19 s (bands at 124 k-points) to 55 s (bands at 1,208 k-points) on 16 vCPUs (AMD EPYC), summing to 9.2 min.", "BoltzTraP2, band interpolation and Boltzmann transport, 4 runs (13 atoms, 6 bands): from 6 s (124 irreducible k-points) to 50 s (2,529 irreducible k-points) on 4 vCPUs, summing to 72 s.", "BoltzTraP2, band interpolation and Boltzmann transport (13 atoms, 6 bands, 7,251 irreducible k-points): 2.1 min on 32 vCPUs (Intel Xeon).", "Together these used 3.7 vCPU-hours."]}}